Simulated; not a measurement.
{"material": "R-3c Al₂O₃(11-23) on I-42d CaGeN₂(110)", "family": "junctions of semiconductors and insulators", "design": {"substrate": "CaGeN2", "film": "Al2O3", "fit": 1}, "method": "One abrupt interface between two stoichiometric slabs in vacuum, at 0 K, with the film strained to the substrate. Indices are on the axes of each space group's standard setting. Each crystal was relaxed beforehand in r²SCAN+rVV10 in VASP. The learned potential PET-MAD ranked its faces and endings, and with D3 chose the arrangement, and but for magnetic metals and some other magnets set the film's thinning and inner displacements and each slab's far face, which DFT holds as they are. r²SCAN+rVV10 in our DFT code (PAW, 480 eV, dipole correction) relaxed up to 6 Å on each side of the interface, and the same atoms of each slab alone, for up to three pairs of endings. The values are those of the pair with the highest work of separation less the cost of its two cuts, which is the potential's less what the bare slabs gain in DFT. Band edges are those of the unstrained bulk crystals in HSE06, plus any spin–orbit shift from r²SCAN in VASP, lined up by the atoms' potentials in each slab's middle, and followed to the interface along any field there.", "check_against_measurements": {"summary": "The valence offsets were compared with published measurements on 103 pairs, whatever face was measured, and the conduction offsets on 40, many of them derived from measured gaps. They were 0.91 and 0.93 eV off (root mean square). Half of the valence offsets were within 0.38 eV, but 19 missed by over 1 eV, and the worst by 3.9 eV. Sorted afterwards, those with a face that is said to be made neutral by a partly filled plane, or with a warning of a field, did no better than predicting no change, and those with a gap of over 6 eV were about 1.2 eV off. The work and the dipole are unchecked. About a fifth of the library was added after this comparison: most of its magnets, ordered alloys and semimetals, every crystal of over 24 atoms, and those with Pr, Nd or a noble gas.", "properties": {"valence offset": {"bar": "missed, with a mean error in a change of 0.92 eV, against a bar of 0.35 and 1.76 for predicting no change", "least_change_taken_as_resolved": "0.95 eV"}, "conduction offset": {"bar": "missed, with a mean error in a change of 0.70 eV, against a bar of 0.35 and 1.42 for predicting no change", "least_change_taken_as_resolved": "0.95 eV"}}}, "known_limit": "Our DFT code often warns that a k-mesh, which is shifted off Γ, lacks the crystal's symmetry. For 107 bulk crystals with that warning, the HSE06 gaps were within 0.1 eV of VASP's. Its effect on the slabs is untested.", "warnings": ["Nothing tests how far the two crystals would react in time, or whether this interface could be grown. Other faces, endings or oxygen contents can give very different values."], "caution": "Some of these results are doubtful; see the notes after them.", "substrate": {"formula": "CaGeN2", "space_group": "I-42d", "lattice_lengths_A": [5.435, 5.435, 7.067], "face": "(110)", "cells_in_the_ending": 1, "outer_planes_before_relaxing": "N, CaGe at 0.3 Å, N at 0.6 Å, N at 1.9 Å", "on_the_relaxed_bare_face": "each element's outermost atom lies at a depth of 0.0 Å for N, 0.1 Å for Ca and 0.6 Å for Ge", "hse06_gap_eV": 4.01, "r2scan_rvv10_gap_without_spin_orbit_coupling_eV": 3.28, "spin_orbit_coupling_included": true, "bare_ionisation_energy_eV": 5.05, "bare_electron_affinity_eV": 1.04}, "film": {"formula": "Al2O3", "space_group": "R-3c", "lattice_lengths_A": [4.749, 4.749, 12.952], "face": "(11-23)", "cells_in_the_ending": 1, "outer_planes_before_relaxing": "Al, AlO₃ at 0.8 Å, AlO₃ at 1.1 Å, Al₂ at 2.0 Å (the cut goes through a plane of Al₂, and leaves it partly filled, with Al)", "on_the_relaxed_bare_face": "each element's outermost atom lies at a depth of 0.0 Å for O and 0.0 Å for Al", "note": "The lattice lengths are the unstrained crystal's, and the bare levels the strained film's.", "hse06_gap_eV": 8.2, "r2scan_rvv10_gap_without_spin_orbit_coupling_eV": 7.18, "spin_orbit_coupling_included": false, "bare_ionisation_energy_eV": 7.63, "bare_electron_affinity_eV": -0.57}, "fit": "2 cells of Al₂O₃(11-23) on 3 of CaGeN₂(110), with [01-1-1] along [1-1-1], in 81.5 Å² and 280 atoms; the film is strained by +2.9% and −2.3% in the plane and +0.0% along its normal", "values": {"valence_offset_eV": -2.42, "conduction_offset_eV": 1.76, "work_of_separation_J_per_m2": 1.91, "shortest_distance_across_A": 1.79, "interface_dipole_eV": 0.16, "alignment": "straddling (type I), with the lower conduction edge in CaGeN₂ and the higher valence edge in CaGeN₂"}, "standard_errors": {}, "definitions": {"valence_offset_eV": "The film's valence edge less the substrate's.", "conduction_offset_eV": "The film's conduction edge less the substrate's.", "work_of_separation_J_per_m2": "The energy to part the interface into two relaxed slabs, with the film still strained.", "shortest_distance_across_A": "The shortest distance between an atom of the substrate and one of the film.", "interface_dipole_eV": "How far joining raises the film's levels against the substrate's, from where a common vacuum level puts them."}, "search": ["the learned potential PET-MAD, with D3's dispersion, relaxed 32 placings, and has a work of separation of 1.93 J/m² for this one", "CaGeN₂ ends, before relaxing and in one cell of its face, in N, CaGe at 0.3 Å, N at 0.6 Å, N at 1.9 Å", "Al₂O₃ ends, before relaxing and in one cell of its face, in Al, AlO₃ at 0.8 Å, AlO₃ at 1.1 Å, Al₂ at 2.0 Å (the cut goes through a plane of Al₂, and leaves it partly filled, with Al)"], "other_endings": [], "bonding": "shortest distance across 1.79 Å (Al–N, the film's atom first); contacts within 1.17 times their covalent radii and 0.7 Å of both atoms' shortest: Al–N 3.7 per nm² at 1.79–2.00 Å, O–Ca 8.6 per nm² at 2.26–2.52 Å, Al–Ca 1.2 per nm² at 2.95 Å", "structure": {"cell_A": [[5.221, 0.0, 0.0], [-1.313, 15.607, 0.0], [0.0, 0.0, 50.4]], "symbols": "N Ca Ge N N Ca Ge N N Ca Ge N N Ca Ge N N Ca Ge N N Ca Ge N N Ca Ge N N Ca Ge N N Ca Ge N N Ca Ge N N Ca Ge N N Ca Ge N N Ca Ge N N Ca Ge N N Ca Ge N N Ca Ge N N Ca Ge N N Ca Ge N N Ca Ge N N Ca Ge N N Ca Ge N N Ca Ge N N Ca Ge N N Ca Ge N N Ca Ge N N Ca Ge N N Ca Ge N N Ca Ge N N Ca Ge N N Ca Ge N Al O Al O O Al O O O Al Al O O O Al Al O O O Al Al O O O Al Al O O O Al Al O O O Al Al O O O Al Al O O O Al Al O O O Al Al O Al O O Al O O O Al Al O O O Al Al O O O Al Al O O O Al Al O O O Al Al O Al O O Al O O O Al Al O O O Al Al O O O Al Al O O O Al Al O O O Al Al O O O Al Al O O O Al Al O O O Al Al O O O Al Al O Al O O Al O O O Al Al O O O Al Al O O O Al Al O O O Al Al O O O Al", "substrate_atoms": 120, "positions_from_the_learned_potential_A": [[4.01, 5.14, 7.63], [4.88, 2.44, 7.75], [2.84, 0.15, 8.26], [1.86, 1.7, 8.36], [1.84, 4.33, 9.66], [0.13, 0.06, 9.85], [2.38, 2.59, 9.91], [4.18, 2.17, 10.15], [1.56, 2.14, 11.51], [2.66, 0.02, 11.84], [5.0, 2.61, 11.79], [4.42, 4.35, 12.1], [4.63, 1.74, 13.41], [2.39, 2.6, 13.71], [-0.0, 0.0, 13.71], [1.35, 4.76, 14.02], [3.96, 4.76, 15.33], [5.0, 2.6, 15.63], [2.61, -0.0, 15.63], [2.02, 1.74, 15.94], [1.8, 4.35, 17.25], [-0.0, 0.0, 17.56], [2.39, 2.6, 17.56], [4.18, 2.16, 17.86], [1.57, 2.16, 19.17], [2.61, 0.0, 19.48], [-0.22, 2.6, 19.48], [4.41, 4.35, 19.78], [4.64, 1.78, 21.1], [2.51, 2.74, 21.34], [5.19, 0.04, 21.38], [1.37, 4.92, 21.67], [3.95, 4.66, 22.94], [-0.07, 2.73, 23.42], [2.56, 0.0, 23.22], [2.05, 1.75, 23.41], [1.64, 4.2, 24.75], [3.64, 15.25, 25.53], [2.58, 2.69, 24.83], [4.1, 2.12, 25.48], [3.57, 10.34, 7.63], [4.44, 7.64, 7.75], [2.4, 5.35, 8.26], [1.42, 6.9, 8.36], [1.4, 9.54, 9.66], [-0.31, 5.26, 9.85], [1.94, 7.8, 9.91], [3.74, 7.37, 10.15], [1.13, 7.34, 11.51], [2.23, 5.22, 11.84], [4.56, 7.81, 11.79], [3.98, 9.55, 12.1], [4.19, 6.95, 13.41], [1.95, 7.8, 13.71], [-0.44, 5.2, 13.71], [0.91, 9.96, 14.02], [3.52, 9.96, 15.33], [-0.66, 7.8, 15.63], [2.17, 5.2, 15.63], [1.58, 6.95, 15.94], [1.36, 9.55, 17.25], [-0.44, 5.2, 17.56], [1.95, 7.8, 17.56], [3.74, 7.36, 17.86], [1.13, 7.36, 19.17], [2.17, 5.2, 19.48], [-0.66, 7.8, 19.48], [3.97, 9.55, 19.78], [4.23, 6.97, 21.12], [2.03, 7.74, 21.39], [-0.44, 5.23, 21.39], [0.81, 9.77, 21.81], [3.42, 9.84, 23.05], [-0.35, 7.98, 23.35], [2.24, 5.19, 23.28], [1.75, 6.94, 23.74], [1.45, 9.56, 25.07], [0.7, 5.85, 26.01], [2.52, 8.08, 24.9], [4.06, 7.83, 25.67], [3.13, 15.54, 7.63], [4.0, 12.85, 7.75], [1.96, 10.56, 8.26], [0.99, 12.1, 8.36], [0.96, 14.74, 9.66], [-0.75, 10.46, 9.85], [1.5, 13.0, 9.91], [3.3, 12.57, 10.15], [0.69, 12.55, 11.51], [1.79, 10.43, 11.84], [4.12, 13.01, 11.79], [3.54, 14.75, 12.1], [3.75, 12.15, 13.41], [1.52, 13.01, 13.71], [-0.88, 10.4, 13.71], [0.48, 15.16, 14.02], [3.09, 15.16, 15.33], [-1.09, 13.01, 15.63], [1.73, 10.4, 15.63], [1.14, 12.15, 15.94], [0.92, 14.75, 17.25], [-0.88, 10.4, 17.56], [1.52, 13.01, 17.56], [3.3, 12.56, 17.86], [0.69, 12.56, 19.17], [1.73, 10.4, 19.48], [-1.09, 13.01, 19.48], [3.53, 14.75, 19.78], [3.72, 12.09, 21.07], [1.61, 13.08, 21.34], [4.29, 10.36, 21.43], [0.4, 15.09, 21.66], [3.0, 15.14, 22.94], [-0.94, 13.21, 23.16], [1.69, 10.41, 23.31], [1.05, 12.09, 23.48], [0.7, 14.72, 24.77], [3.97, 10.9, 25.79], [1.66, 13.17, 24.79], [3.33, 12.97, 25.2], [1.16, 12.88, 42.77], [-0.53, 13.14, 42.74], [0.41, 1.84, 42.42], [1.39, 0.24, 42.62], [2.04, 2.59, 42.58], [3.92, 14.8, 42.3], [4.23, 0.76, 42.55], [2.29, 13.99, 42.27], [4.7, 3.45, 42.36], [2.57, 3.86, 41.51], [2.73, 1.08, 41.68], [0.59, 1.82, 40.6], [1.26, 4.5, 40.44], [3.88, 14.71, 40.45], [2.12, 13.95, 40.41], [-0.22, 3.37, 40.25], [0.64, 12.8, 40.36], [3.27, 2.59, 40.31], [1.24, 15.54, 40.15], [0.71, 0.47, 39.46], [-0.84, 13.3, 39.25], [2.48, 13.81, 38.57], [4.4, 0.93, 38.41], [-0.23, 3.33, 38.42], [3.21, 2.54, 38.41], [1.64, 15.41, 38.19], [1.77, 1.42, 38.19], [-0.14, 14.62, 38.18], [2.36, 4.14, 38.01], [0.51, 4.64, 37.36], [0.27, 1.91, 37.16], [3.65, 2.41, 36.51], [0.98, 12.93, 36.33], [1.57, 15.34, 36.34], [-0.22, 14.55, 36.33], [2.8, 4.01, 36.11], [3.56, 13.42, 36.11], [1.01, 3.22, 36.1], [0.25, 0.54, 35.93], [3.62, 1.04, 35.28], [2.07, 13.91, 35.08], [0.22, 14.42, 34.43], [2.13, 1.53, 34.25], [2.72, 3.94, 34.26], [0.94, 3.14, 34.24], [0.68, 0.41, 34.03], [4.71, 2.02, 34.03], [2.81, 15.22, 34.02], [0.09, 4.74, 33.85], [0.19, 13.05, 33.2], [3.22, 2.51, 33.0], [1.38, 3.01, 32.34], [2.73, 15.15, 32.16], [3.92, 13.54, 32.17], [0.61, 0.34, 32.18], [0.53, 4.62, 31.95], [1.28, 14.02, 31.94], [3.97, 3.82, 31.96], [3.21, 1.14, 31.77], [1.33, 1.64, 31.12], [-0.24, 14.47, 30.87], [3.15, 14.99, 30.2], [-0.16, 2.15, 30.07], [0.43, 4.57, 30.08], [3.91, 3.74, 30.13], [3.61, 1.0, 29.9], [2.44, 2.64, 29.9], [1.81, 0.21, 29.9], [-0.14, 13.07, 29.7], [2.92, 13.79, 28.75], [1.02, 3.16, 28.83], [4.27, 3.68, 28.12], [1.44, 14.14, 27.85], [3.42, 0.97, 28.09], [1.78, 0.14, 28.07], [0.0, 13.04, 27.83], [-0.95, 14.64, 27.69], [1.66, 4.48, 27.81], [0.88, 1.74, 27.61], [4.38, 2.14, 27.24], [4.42, 5.08, 42.77], [2.74, 5.33, 42.74], [2.36, 9.64, 42.42], [3.35, 8.05, 42.62], [3.99, 10.39, 42.58], [1.97, 6.99, 42.3], [0.96, 8.56, 42.55], [0.33, 6.19, 42.27], [1.44, 11.25, 42.36], [-0.7, 11.66, 41.51], [-0.54, 8.88, 41.68], [2.55, 9.63, 40.6], [3.21, 12.3, 40.44], [1.92, 6.91, 40.45], [0.16, 6.15, 40.41], [1.73, 11.18, 40.25], [3.9, 5.0, 40.36], [0.01, 10.39, 40.31], [4.51, 7.74, 40.15], [2.66, 8.27, 39.46], [2.43, 5.5, 39.25], [0.52, 6.01, 38.57], [1.14, 8.73, 38.41], [1.73, 11.14, 38.42], [-0.06, 10.34, 38.41], [-0.31, 7.61, 38.19], [3.72, 9.22, 38.19], [3.13, 6.82, 38.18], [-0.91, 11.94, 38.01], [2.47, 12.44, 37.36], [2.23, 9.71, 37.16], [0.38, 10.21, 36.51], [4.24, 5.13, 36.33], [-0.39, 7.54, 36.34], [3.05, 6.74, 36.33], [-0.47, 11.81, 36.11], [1.61, 5.62, 36.11], [2.97, 11.02, 36.1], [2.2, 8.34, 35.93], [0.35, 8.85, 35.28], [0.11, 6.11, 35.08], [3.49, 6.61, 34.43], [4.08, 9.33, 34.25], [-0.55, 11.74, 34.26], [2.89, 10.95, 34.24], [2.64, 8.21, 34.03], [1.45, 9.82, 34.03], [0.85, 7.42, 34.02], [2.04, 12.55, 33.85], [3.46, 5.25, 33.2], [-0.05, 10.32, 33.0], [3.33, 10.82, 32.34], [0.78, 7.35, 32.16], [1.97, 5.73, 32.17], [2.56, 8.14, 32.18], [2.49, 12.44, 31.95], [4.55, 6.24, 31.95], [0.71, 11.62, 32.0], [-0.06, 8.96, 31.77], [3.32, 9.42, 31.12], [3.06, 6.74, 30.9], [1.2, 7.24, 30.22], [1.78, 10.0, 30.0], [2.34, 12.35, 30.04], [0.65, 11.56, 30.25], [0.32, 8.81, 29.78], [-0.76, 10.46, 29.9], [3.79, 8.06, 29.83], [3.04, 5.33, 29.79], [1.06, 5.94, 28.95], [3.05, 10.95, 28.92], [0.69, 11.52, 27.11], [-0.42, 6.29, 27.92], [0.22, 8.85, 27.95], [3.83, 7.95, 27.63], [3.32, 5.25, 28.02], [2.33, 6.79, 27.67], [3.54, 12.26, 27.87], [2.89, 9.69, 27.58], [1.24, 9.86, 26.94]], "relaxed_positions_A": [[4.01, 5.14, 7.63], [4.88, 2.44, 7.75], [2.84, 0.15, 8.26], [1.86, 1.7, 8.36], [1.84, 4.33, 9.66], [0.13, 0.06, 9.85], [2.38, 2.59, 9.91], [4.18, 2.17, 10.15], [1.56, 2.14, 11.51], [2.66, 0.02, 11.84], [5.0, 2.61, 11.79], [4.42, 4.35, 12.1], [4.63, 1.74, 13.41], [2.39, 2.6, 13.71], [0.0, 0.0, 13.71], [1.35, 4.76, 14.02], [3.96, 4.76, 15.33], [5.0, 2.6, 15.63], [2.61, 0.0, 15.63], [2.02, 1.74, 15.94], [1.8, 4.35, 17.25], [0.0, 0.0, 17.56], [2.39, 2.6, 17.56], [4.18, 2.16, 17.86], [1.57, 2.16, 19.17], [2.61, 0.0, 19.48], [-0.22, 2.6, 19.48], [4.41, 4.35, 19.78], [4.64, 1.77, 21.1], [2.51, 2.75, 21.34], [5.19, 0.04, 21.39], [1.38, 4.92, 21.67], [3.94, 4.65, 22.93], [-0.07, 2.73, 23.41], [2.57, 0.01, 23.22], [2.06, 1.75, 23.41], [1.64, 4.21, 24.74], [3.64, 15.26, 25.54], [2.58, 2.7, 24.84], [4.11, 2.13, 25.48], [3.57, 10.34, 7.63], [4.44, 7.64, 7.75], [2.4, 5.35, 8.26], [1.42, 6.9, 8.36], [1.4, 9.54, 9.66], [-0.31, 5.26, 9.85], [1.94, 7.8, 9.91], [3.74, 7.37, 10.15], [1.13, 7.34, 11.51], [2.23, 5.22, 11.84], [4.56, 7.81, 11.79], [3.98, 9.55, 12.1], [4.19, 6.95, 13.41], [1.95, 7.8, 13.71], [-0.44, 5.2, 13.71], [0.91, 9.96, 14.02], [3.52, 9.96, 15.33], [-0.66, 7.8, 15.63], [2.17, 5.2, 15.63], [1.58, 6.95, 15.94], [1.36, 9.55, 17.25], [-0.44, 5.2, 17.56], [1.95, 7.8, 17.56], [3.74, 7.36, 17.86], [1.13, 7.36, 19.17], [2.17, 5.2, 19.48], [-0.66, 7.8, 19.48], [3.97, 9.55, 19.78], [4.24, 6.98, 21.13], [2.03, 7.74, 21.39], [-0.43, 5.23, 21.39], [0.82, 9.78, 21.81], [3.42, 9.84, 23.05], [-0.35, 7.98, 23.37], [2.24, 5.19, 23.28], [1.76, 6.95, 23.73], [1.44, 9.56, 25.08], [0.69, 5.84, 26.02], [2.52, 8.09, 24.89], [4.07, 7.83, 25.68], [3.13, 15.54, 7.63], [4.0, 12.85, 7.75], [1.96, 10.56, 8.26], [0.99, 12.1, 8.36], [0.96, 14.74, 9.66], [-0.75, 10.46, 9.85], [1.5, 13.0, 9.91], [3.3, 12.57, 10.15], [0.69, 12.55, 11.51], [1.79, 10.43, 11.84], [4.12, 13.01, 11.79], [3.54, 14.75, 12.1], [3.75, 12.15, 13.41], [1.52, 13.01, 13.71], [-0.88, 10.4, 13.71], [0.48, 15.16, 14.02], [3.09, 15.16, 15.33], [-1.09, 13.01, 15.63], [1.73, 10.4, 15.63], [1.14, 12.15, 15.94], [0.92, 14.75, 17.25], [-0.88, 10.4, 17.56], [1.52, 13.01, 17.56], [3.3, 12.56, 17.86], [0.69, 12.56, 19.17], [1.73, 10.4, 19.48], [-1.09, 13.01, 19.48], [3.53, 14.75, 19.78], [3.73, 12.09, 21.08], [1.62, 13.08, 21.34], [4.29, 10.35, 21.44], [0.41, 15.1, 21.65], [3.01, 15.15, 22.95], [-0.93, 13.22, 23.18], [1.69, 10.41, 23.32], [1.06, 12.1, 23.49], [0.71, 14.72, 24.78], [3.95, 10.89, 25.8], [1.67, 13.18, 24.81], [3.34, 12.97, 25.21], [1.15, 12.88, 42.78], [-0.53, 13.14, 42.75], [0.41, 1.84, 42.42], [1.39, 0.24, 42.62], [2.03, 2.59, 42.58], [3.92, 14.8, 42.3], [4.23, 0.76, 42.55], [2.28, 13.99, 42.28], [4.7, 3.44, 42.36], [2.56, 3.86, 41.51], [2.72, 1.08, 41.68], [0.59, 1.82, 40.6], [1.25, 4.49, 40.45], [3.87, 14.71, 40.45], [2.11, 13.95, 40.41], [-0.22, 3.37, 40.25], [0.63, 12.8, 40.36], [3.27, 2.59, 40.31], [1.24, 15.54, 40.16], [0.71, 0.47, 39.46], [-0.84, 13.3, 39.25], [2.47, 13.81, 38.57], [4.4, 0.92, 38.42], [-0.23, 3.33, 38.42], [3.21, 2.54, 38.41], [1.64, 15.41, 38.2], [1.76, 1.42, 38.19], [-0.14, 14.62, 38.18], [2.36, 4.14, 38.01], [0.51, 4.64, 37.36], [0.27, 1.91, 37.16], [3.64, 2.41, 36.51], [0.97, 12.93, 36.34], [1.56, 15.34, 36.34], [-0.22, 14.55, 36.33], [2.79, 4.01, 36.12], [3.55, 13.42, 36.11], [1.01, 3.22, 36.1], [0.24, 0.54, 35.93], [3.62, 1.04, 35.28], [2.06, 13.91, 35.08], [0.22, 14.42, 34.43], [2.13, 1.53, 34.25], [2.72, 3.93, 34.26], [0.93, 3.14, 34.25], [0.68, 0.41, 34.03], [4.71, 2.02, 34.03], [2.8, 15.22, 34.02], [0.08, 4.74, 33.85], [0.19, 13.05, 33.2], [3.22, 2.51, 33.0], [1.37, 3.01, 32.35], [2.73, 15.15, 32.17], [3.92, 13.54, 32.17], [0.6, 0.34, 32.18], [0.53, 4.62, 31.95], [1.28, 14.02, 31.94], [3.97, 3.81, 31.96], [3.2, 1.14, 31.78], [1.33, 1.64, 31.12], [-0.24, 14.47, 30.87], [3.15, 14.99, 30.2], [-0.16, 2.15, 30.08], [0.43, 4.57, 30.09], [3.91, 3.74, 30.13], [3.61, 1.0, 29.9], [2.44, 2.64, 29.9], [1.81, 0.21, 29.9], [-0.14, 13.07, 29.71], [2.92, 13.78, 28.75], [1.02, 3.16, 28.84], [4.27, 3.67, 28.13], [1.44, 14.14, 27.85], [3.42, 0.97, 28.09], [1.78, 0.14, 28.06], [0.01, 13.04, 27.83], [-0.95, 14.64, 27.69], [1.66, 4.48, 27.82], [0.88, 1.74, 27.61], [4.38, 2.14, 27.24], [4.42, 5.08, 42.78], [2.73, 5.33, 42.75], [2.36, 9.64, 42.42], [3.34, 8.05, 42.62], [3.99, 10.39, 42.58], [1.97, 6.99, 42.3], [0.96, 8.56, 42.55], [0.33, 6.19, 42.28], [1.43, 11.25, 42.36], [-0.71, 11.66, 41.51], [-0.54, 8.88, 41.68], [2.54, 9.62, 40.6], [3.2, 12.3, 40.45], [1.92, 6.9, 40.45], [0.16, 6.15, 40.41], [1.73, 11.17, 40.25], [3.9, 5.0, 40.36], [0.0, 10.39, 40.31], [4.51, 7.74, 40.16], [2.66, 8.27, 39.46], [2.42, 5.5, 39.25], [0.52, 6.01, 38.57], [1.13, 8.73, 38.42], [1.72, 11.13, 38.42], [-0.06, 10.34, 38.41], [-0.31, 7.6, 38.2], [3.71, 9.22, 38.19], [3.12, 6.82, 38.18], [-0.91, 11.94, 38.01], [2.46, 12.44, 37.36], [2.22, 9.71, 37.16], [0.38, 10.21, 36.51], [4.24, 5.13, 36.34], [-0.39, 7.53, 36.34], [3.05, 6.74, 36.33], [-0.47, 11.81, 36.12], [1.6, 5.62, 36.11], [2.96, 11.02, 36.1], [2.2, 8.34, 35.93], [0.35, 8.84, 35.28], [0.11, 6.11, 35.08], [3.48, 6.61, 34.43], [4.08, 9.33, 34.25], [-0.55, 11.74, 34.26], [2.89, 10.95, 34.25], [2.63, 8.21, 34.03], [1.44, 9.82, 34.03], [0.85, 7.42, 34.02], [2.04, 12.54, 33.85], [3.46, 5.24, 33.2], [-0.05, 10.31, 33.0], [3.32, 10.82, 32.35], [0.77, 7.35, 32.17], [1.97, 5.73, 32.17], [2.56, 8.14, 32.18], [2.49, 12.44, 31.95], [4.55, 6.24, 31.95], [0.71, 11.62, 32.01], [-0.06, 8.96, 31.77], [3.32, 9.42, 31.12], [3.06, 6.73, 30.9], [1.2, 7.24, 30.22], [1.78, 10.0, 30.01], [2.34, 12.35, 30.04], [0.64, 11.56, 30.24], [0.32, 8.81, 29.79], [-0.76, 10.46, 29.9], [3.79, 8.06, 29.83], [3.04, 5.33, 29.79], [1.06, 5.94, 28.95], [3.05, 10.95, 28.92], [0.7, 11.52, 27.12], [-0.43, 6.28, 27.93], [0.21, 8.85, 27.96], [3.82, 7.95, 27.65], [3.32, 5.25, 28.01], [2.33, 6.79, 27.67], [3.55, 12.26, 27.87], [2.88, 9.68, 27.59], [1.24, 9.85, 26.94]], "largest_force_eV_per_A": 0.024}, "notes_on_the_results": {"warnings": ["Al₂O₃'s bare levels, and so the dipole, are those of its partly filled plane, and may be far from a real surface's. So may the line-up, where the crystals hardly bond.", "The joined cell has rearranged, moving an atom of Ca in CaGeN₂ by 1.5 Å, and another search could end elsewhere.", "The crystals have begun to react or mix, and the values include that. These atoms have lost at least half of their shortest bonds to their own crystal, and are bonded to the other: 1 O of Al₂O₃ (from Al to Ca)."]}, "run_times": ["structure search with the learned potential PET-MAD and D3 (280 atoms): 1,046 s on 16 vCPUs (AMD EPYC).", "r²SCAN+rVV10 potentials and edges of a bulk crystal in our DFT code, 2 runs (8 to 10 atoms): 5 to 8 s each on 16 vCPUs (AMD EPYC).", "HSE06 band edges of a bulk crystal in our DFT code, 2 runs (8 to 10 atoms): 9 to 20 s each on 16 vCPUs (Intel Xeon).", "r²SCAN+rVV10 relaxation of a slab in our DFT code, 3 runs (120 to 280 atoms): 144 to 730 s each on 16 vCPUs (Intel Xeon).", "r²SCAN+rVV10 single point of a slab in our DFT code, 3 runs (120 to 280 atoms): 64 to 391 s each on 16 vCPUs (Intel Xeon)."]}